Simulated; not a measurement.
{"formula": "Y4PBr6", "space_group": "Pbam", "property": "orbital make-up of the electronic states", "method": {"name": "r²SCAN+rVV10, with Löwdin's projections of the states", "program": "our DFT code", "known_error": "In our tests on 61 crystals, our DFT code and VASP agreed within 0.05 eV on a centre and 1 point on a share nine times in ten, but another choice of orbitals often changes a share by 10 to 60% of itself, and typically moves a centre by 0.1 eV, or by 0.3 for an early metal's d and 0.7 for a metal's p."}, "notes": ["Our DFT code projects the states on free atoms' orbitals, made orthogonal by Löwdin's method, and our own script averages over energy, so counts and shares are approximate.", "A shell's centre is the mean energy of the middle 80% of its filled states, over all its element's atoms, and its marks are the means around their 10% and 90% points. Its count includes its share of the bonds, so a formally empty shell has one too.", "Energies are from the Fermi level, and states are counted down to −17 eV. A shell may have gaps between its marks, so its centre is a mean and needn't be a level. Weight in a distant band can pull a mark far out, and the centre too.", "Densities of states are of both spins, and are converged to about 5%, except beside narrow peaks and in dips. Those at the Fermi level are averaged over about 0.1 eV, so beside a steep edge they take in its tail.", "The rest of the states lies in shells that aren't named, such as most elements' outer s, or in no orbital, as between the atoms. Most metals' empty p shells aren't projected on, so their neighbours' counts and shares take in part of that weight.", "The d shell of Y is wide enough to take in part of the neighbours' states, so its weight in the filled states and at the Fermi level can be too high.", "These states are calculated without spin–orbit coupling, which would split Br 4p."], "values": {"filled_shells": {"Y 4d": {"electrons_per_atom": 1.9, "centre_eV": -3.5, "lower_mark_eV": -6.9, "upper_mark_eV": -0.3}, "P 3p": {"electrons_per_atom": 3.8, "centre_eV": -3.7, "lower_mark_eV": -4.9, "upper_mark_eV": -3.3}, "Br 4p": {"electrons_per_atom": 5.3, "centre_eV": -5.32, "lower_mark_eV": -6.3, "upper_mark_eV": -4.3}}, "states_at_the_fermi_level_per_eV_per_atom": 0.18, "mean_states_per_eV_per_atom_in_ranges_from_the_fermi_level": {"−1.5 to 0 eV": 0.18, "−0.3 to 0 eV": 0.25, "0 to 0.3 eV": 0.21, "0 to 1.5 eV": 0.26}, "shares_at_the_fermi_level_percent": {"Y 4d": 87, "Br 4p": 7, "P 3p": 1, "the rest": 5}, "states_at_the_fermi_level_per_eV_per_atom_of_its_element": {"Y 4d": 0.42, "P 3p": 0.019, "Br 4p": 0.022}}, "structure": {"cell": {"a": 12.931, "b": 13.697, "c": 3.985}, "sites": [["Y", "4g", 0.1202, 0.1563, 0], ["Y", "4h", 0.1144, 0.9215, 0.5], ["P", "2a", 0, 0, 0], ["Br", "4g", 0.2531, 0.8345, 0], ["Br", "4h", 0.0039, 0.2603, 0.5], ["Br", "4h", 0.2392, 0.5846, 0.5]], "relaxed_in": "r²SCAN+rVV10", "starting_structure": "a guess, made by putting other elements into another crystal's structure, and relaxing or resizing it with learned potentials"}, "ground_state": {"method": "r²SCAN+rVV10", "program": "our DFT code", "energy_above_hull_meV_per_atom": 2, "magnetic_order": "none"}, "notes_on_the_results": {"notes": ["Within 1.5 eV of the Fermi level the density of states, per eV and atom and averaged over about 0.1 eV, is highest (0.40) at +0.75 eV. It stays above half of that from +0.58 to +1.23 eV. Unaveraged, it is under 0.002, as in a gap or a very light band, from about −2.97 to −0.92 eV."]}, "run_times": {"this_property": ["Our DFT code, r²SCAN+rVV10 single point with density of states (22 atoms, 81 k-points, 425-point k-mesh for the density of states): 77 s on 16 vCPUs (Intel Xeon)."]}}